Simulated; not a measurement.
{"film": "amorphous In–Ga–Zn oxide (In:Ga:Zn = 5:1:6)", "defect": "a doubly ionised oxygen vacancy", "series": "Oxygen vacancies in whole cells of amorphous In–Ga–Zn oxides, from film to film", "method": "Plane-wave PAW DFT in our DFT code, at the one k-point (¼, ¼, ¼) and at the film's own fixed lattice. r²SCAN found the structures, with the middle of a smooth cutoff at 330 eV in the searches and then at 540 eV. HSE06, DD-PBE0 and HISS are single points at those structures, at 510 eV. DD-PBE0 has 1/ε∞ = 0.256 of exact exchange, by the film's calculated ε∞, and HISS is a double range-separated hybrid. An even number of electrons was relaxed without spin, and then tested for a lower magnetic state in r²SCAN, but not in the hybrids. \"HSE06, relaxed\" has each structure converged again in HSE06. The search alone was at the k-point (½, ½, ½). A site is named by the metals about its O in the perfect film. A vacancy's site is the O's place that is left over when all O are matched to those by the least movement. The vacancy was relaxed at every O, and again with each near O halfway into it. Further starts came from a learned potential, which relaxed nine hard shakes at every O, and annealed the 16 lowest sites for 16 ps at up to 900 K. The neutral vacancy was relaxed at every O and about the lowest ionised forms, with metals drawn together, but had no anneal of its own, which may raise the level. A neutral form counts only if it keeps its electrons, though one that gives them to the conduction band may lie lower. A minimum or a hop wasn't kept if its atoms that move over 0.5 Å (16 or more, for a neutral form) form a chain across the cell, and so join their own images. A glass can relax for good when it's disturbed. So at low or limiting minima the defect was undone and the film relaxed, and any gain of over 0.05 eV was added back there, and at each minimum that is nearer to that film than to the first. That test can miss a gain, so a low site may still owe some of its depth to one. It can also find a gain that a form hadn't taken, which puts that form too high. A vacancy's O was put back in its own place and in other holes, 24 of them for the lowest sites. Hops between those minima were then tried in rounds, the likeliest to carry the flow first, by nudged elastic bands, and each saddle was converged and relaxed down both sides. It gets the lesser of their gains, and lies no lower than either. A converged elastic band also joins its own ends, at its top, and a low one that failed to was run longer, with twice the images. A band can step over a narrow saddle or a gain, or pass through a minimum or a hop that spans the cell, and so may join its ends too low. A minimum's chain across the cell was counted from the first film. But once the search had ended, up to two refused minima of charge +2 were tested further, if they lay over 0.05 eV under the lowest and had no chain as counted from a film that had relaxed for good. Each was kept if it stayed that low after more tests for a gain, and also after allowing for its change against plain vacancies in a cell four times as large. A gain that those tests found was also added back at any kept minimum that is nearer to its film than to every earlier one. The long-range barrier is the top of the lowest way that was found from a site to its own periodic image, over the cell's lowest site, without the zero-point energy. The diffusivity D is that of one defect in equilibrium on the whole periodic network, as the mean of three axes. The search aims at the lowest way in any direction, so D is often that of one channel, which repeats from cell to cell. Rates are from harmonic transition-state theory with quantum modes and no thermal expansion, times Skodje and Truhlar's tunnelling factor for a parabolic barrier. A prefactor is one saddle's rate divided by exp(−barrier/kT), so it includes the zero-point energy, which the barrier leaves out. Every method's rate has r²SCAN's prefactor, in which any other mode within 15 cm⁻¹ of zero counts as 15. The modes are the whole cell's, at the search's settings. A site's share of the time includes its vibrations' free energy, and a rate from the lowest site counts only for that site's share. Only the sites and saddles that matter most were converged at 540 eV, and have their own hybrids and modes. The rest keep the search's energies, moved as those moved on average, though a hybrid can reorder them by a few tenths of an eV. A linear fit of ours, of the hybrids' energies to interatomic distances, then picked any further minima of charge +2 that a hybrid might put under the lowest, and up to three of those were converged too. One was passed over if it lay in another relaxed film, or if its own or a neighbour's undoing showed a gain in r²SCAN, or by that fit one of over half its depth in a hybrid. No value is the fit's. It also picked saddles to converge, where their assumed heights made a hybrid's way across seem too low or too high. A step's free energy is never taken as lower than that of either end. Where unconverged minima more than halved D in that way, the weightiest were converged too. A missed hop would make D too low, and a missed deeper site too high. A real film also has rarer and deeper sites than one cell, and other defects that trap, so fewer defects should move more slowly there. A formation energy has the Fermi level at the same method's conduction edge, with the atoms at rest, counts O from ½O₂ and H from ½H₂, and has Kumagai and Oba's correction for a charge's images, as the mean over the cell's converged structures at that charge. The level is the Fermi level at which the lowest forms that were found at the two charges tie, wherever they lie in the cell. It's counted from that edge, so one in the gap is negative. D is the vacancy's, as the net flow of O that it carries, and not a tracer's. D at the edge is for the Fermi level at the conduction edge, if the ionised vacancy freely becomes the cell's lowest neutral one, which is assumed not to move. That one's hops would raise it, and a lower neutral form would lower it. It leaves out the charge +1, and the change in vibrations between those two. In, Ga and Zn count as bonded to O within 2.65, 2.35 and 2.5 Å, and to H within 2.45, 2.2 and 2.25. A bond to O is broken or made if it passes that by 0.15 Å on both sides.", "film's_making": "The film is modelled by 7 cubic, periodic and stoichiometric cells of 162 atoms, with no surface and no hydrogen of their own. A learned potential cooled each from a melt, at 10 K/ps from 1,900 to 700 K, at no pressure. 1 more of this film's cells was dropped for beginning to crystallise. r²SCAN relaxed the cells to zero pressure, though a cube keeps a shear stress of about 1 GPa, and aged them: it put a vacancy (neutral, and +2) or a proton at each O, or a hydride beside each metal atom, relaxed, undid that and relaxed again, and kept any form that was over 0.04 eV lower with no O–O or metal–metal bond. A wider search can still find lower ones. A sputtered or ALD film isn't made so, and its structure may differ.", "known_errors": "An ionised vacancy's change fills much of so small a cell, so one cell's figures are rough. In six cells of different compositions, r²SCAN's search went on with more starts at every O, about 65% more hops and a longer anneal at 1,000 K. That found a lower way across in three, by 0.10 to 0.32 eV, and moved the barrier by 0.13 eV (root mean square; 9%) and D at 300 °C by 0.9 of a decade. In 12 cells the lowest site and the two weightiest saddles were converged again in a cell eight times as large, in r²SCAN at the lower cutoff and with no new search. The heights of 19 saddles moved by 0.27 eV (root mean square; 19% of the mean barrier), and by up to 0.8, while 5 didn't converge. None of those cells was of lowered density. A minimum that is nearer to several relaxed films than to the first takes the greatest of their gains, which may be too much. At the search's own sites every method takes r²SCAN's gain, which the lowest has in about a third of the cells. Some of a site's depth in a hybrid may be a gain of the film's that r²SCAN lacks. The remaining tests were of single hops in such films. At the full cutoff and with opposite finite differences, 12 hops' r²SCAN prefactors moved by 0.08 of a decade (root mean square; 20%), but the harmonic approximation itself wasn't tested. At the same structures, 31 r²SCAN barriers differed in VASP by 0.05 eV (root mean square; 6%). Against the RPA at the same structures, 36 barriers of defects with H were on average 12% lower in r²SCAN, and 7 to 8% in HSE06 and DD-PBE0, while HISS's scattered by 12%. For 24 of bare vacancies, the root mean square difference was 5% in HSE06 and DD-PBE0, 10% in r²SCAN and 14% in HISS.", "lab_check": "We found no measured barrier or rate that is known to be this defect's, so these values are unchecked. Models of films' anneals and transistors' drift that were built on like calculations have missed their tests against measurements.", "cell": {"name": "cell 4", "atoms": "In30 Ga6 Zn36 O90", "side_Å": 12.75, "film's_density_g/cm³": 6.14, "defects_per_cm³": "5e+20"}, "search": "688 relaxations and 630 tried hops gave 458 minima and 336 saddles that were kept. Of those, 6 sites and 10 tops were converged at 540 eV and kept, which in r²SCAN at 300 °C have 98% of the defect's time and 80% of the resistance. The main ones are given.", "lowest_sites": [{"site": "O 150 (In2Zn2)", "film's_change": {"furthest_move": "Zn by 1.47 Å", "move_over_0.5_Å": "6 Zn, 3 In and 3 O", "bonds_broken": "6 In–O and 5 Zn–O", "bonds_made": "4 In–O and 5 Zn–O"}, "over_the_lowest_eV": {"r²SCAN": 0.0, "HSE06": 0.0, "DD-PBE0": 0.0, "HISS": 0.06, "HSE06, relaxed": 0.0}, "share_of_the_defect's_time_in_r²SCAN": {"100 °C": "86%", "400 °C": "66%"}, "notes": ["Here or in a minimum beside it the film itself has relaxed for good, for which 0.10 eV, from the search, was added to every method's energy."]}, {"site": "O 150 (In2Zn2)", "film's_change": {"furthest_move": "In by 1.48 Å", "move_over_0.5_Å": "3 In, 6 Zn and 4 O", "bonds_broken": "4 In–O and 5 Zn–O", "bonds_made": "5 In–O and 5 Zn–O"}, "over_the_lowest_eV": {"r²SCAN": 0.08, "HSE06": 0.17, "DD-PBE0": 0.18, "HISS": 0.34, "HSE06, relaxed": 0.0}, "share_of_the_defect's_time_in_r²SCAN": {"100 °C": "14%", "400 °C": "27%"}, "notes": ["Converging it again in HSE06 moved an atom by 0.6 Å, to the same structure as another site, so the two count once in relaxed HSE06.", "Here or in a minimum beside it the film itself has relaxed for good, for which 0.10 eV, from the search, was added to every method's energy."]}, {"site": "O 150 (In2Zn2)", "film's_change": {"furthest_move": "Zn by 1.49 Å", "move_over_0.5_Å": "3 Zn, 2 In and 3 O", "bonds_broken": "5 In–O and 3 Zn–O", "bonds_made": "4 In–O and 3 Zn–O"}, "over_the_lowest_eV": {"r²SCAN": 0.11, "HSE06": 0.05, "DD-PBE0": 0.05, "HISS": 0.0, "HSE06, relaxed": 0.05}, "share_of_the_defect's_time_in_r²SCAN": {"100 °C": "0%", "400 °C": "2%"}, "notes": ["Here or in a minimum beside it the film itself has relaxed for good, for which 0.10 eV, from the search, was added to every method's energy."]}], "lowest_way_across_in_r²SCAN": {"steps": 16, "sites": "O 160 (InZn3), O 111 (InZn3), O 136 (In2Zn), O 72 (In2Zn2), O 152 (In2Zn), O 132 (InZn3), O 129 (InZn3), O 132 (InZn3), O 160 (InZn3)"}, "limiting_steps": [{"step": "O moves into the vacancy", "top": "a saddle", "sites": ["InZn3", "InZn3"], "O_moves_Å": 1.25, "film's_change": {"furthest_move": "O by 1.68 Å", "move_over_0.5_Å": "5 O and 1 Zn", "bonds_broken": "1 In–O and 4 Zn–O", "bonds_made": "1 In–O and 3 Zn–O"}, "moving_O's_metals": "Zn at 1.98 Å (4 O), Zn at 2.01 Å (4 O), In at 2.13 Å (5 O)", "atoms_within_3.5_Å_of_the_moving_O_xyz": "O 0.00 0.00 0.00; Zn -1.76 -0.49 0.78; Zn 1.34 1.49 -0.18; In 0.95 -1.80 0.65; Zn -1.46 2.07 -0.57; Zn 0.17 0.42 2.86; O 1.69 -0.79 2.33; O 0.15 3.02 0.14; O -1.39 1.31 -2.42; O -1.27 -0.94 2.65; O -2.74 1.37 0.71; O 1.69 1.64 -2.13; O -0.78 -3.00 0.70; In 0.32 0.38 -3.20; O 2.30 -2.13 -0.94; O 3.19 0.79 0.16", "imaginary_wavenumber_cm⁻¹": 31, "over_the_lowest_site_eV": {"r²SCAN": 1.31, "HSE06": 1.47, "DD-PBE0": 1.48, "HISS": 1.69}, "prefactor_from_r²SCAN's_lowest_site_THz": {"100 °C": 3.4, "200 °C": 3.1, "300 °C": 3.0, "400 °C": 2.9}, "share_of_the_network's_resistance_in_r²SCAN": {"100 °C": "28%", "400 °C": "9%"}, "sets_the_barrier_in": ["r²SCAN"], "notes": ["Converging it again in HSE06 moved an atom by 1.1 Å, to another structure, so that has no value."]}, {"step": "O moves into the vacancy", "top": "a saddle", "sites": ["In2Zn2", "In2Zn2"], "O_moves_Å": 2.02, "film's_change": {"furthest_move": "O by 2.44 Å", "move_over_0.5_Å": "5 O, 3 Zn and 1 In", "bonds_broken": "1 In–O and 3 Zn–O", "bonds_made": "1 In–O and 3 Zn–O"}, "moving_O's_metals": "Zn at 1.83 Å (3 O), Zn at 1.88 Å (3 O), In at 2.05 Å (5 O)", "atoms_within_3.5_Å_of_the_moving_O_xyz": "O 0.00 0.00 0.00; Zn -1.06 0.67 1.34; Zn 1.63 -0.84 0.41; In 0.17 -0.33 -2.02; O 2.04 -1.48 -1.33; O 0.39 1.48 2.50; O 1.50 1.24 -2.25; Zn 1.37 2.55 -0.79; O -1.75 0.50 -2.54; O 2.21 -1.21 2.11; O -1.86 -2.07 1.90", "imaginary_wavenumber_cm⁻¹": 54, "over_the_lowest_site_eV": {"r²SCAN": 1.33, "HSE06": 1.27, "DD-PBE0": 1.27, "HISS": 1.27, "HSE06, relaxed": 1.29}, "prefactor_from_r²SCAN's_lowest_site_THz": {"100 °C": 5.7, "200 °C": 6.8, "300 °C": 7.5, "400 °C": 8.0}, "share_of_the_network's_resistance_in_r²SCAN": {"100 °C": "28%", "400 °C": "21%"}, "sets_the_barrier_in": ["HSE06", "DD-PBE0", "HSE06, relaxed"]}, {"step": "O moves into the vacancy", "top": "a saddle", "sites": ["In3Zn", "In2Zn2"], "O_moves_Å": 2.13, "film's_change": {"furthest_move": "O by 2.13 Å", "move_over_0.5_Å": "3 O", "bonds_broken": "1 In–O and 1 Zn–O", "bonds_made": "2 In–O"}, "moving_O's_metals": "Zn at 1.92 Å (4 O), In at 2.10 Å (5 O), Zn at 2.33 Å (4 O), In at 2.38 Å (6 O)", "atoms_within_3.5_Å_of_the_moving_O_xyz": "O 0.00 0.00 0.00; Zn 0.03 0.65 -1.80; In -1.06 -0.27 1.79; Zn 1.66 1.07 1.23; In 0.60 -2.26 -0.43; O 0.71 -1.56 1.82; O 0.68 -1.09 -2.42; O 0.32 1.06 2.75; O -2.00 0.77 -2.11; O -2.92 0.74 1.13; O 1.45 2.21 -1.87; In -3.10 -0.45 -0.80; O 3.30 0.13 0.60", "imaginary_wavenumber_cm⁻¹": 135, "over_the_lowest_site_eV": {"r²SCAN": 1.42, "HSE06": 1.49, "DD-PBE0": 1.5, "HISS": 1.73, "HSE06, relaxed": 1.51}, "prefactor_from_r²SCAN's_lowest_site_THz": {"100 °C": 46.0, "200 °C": 42.0, "300 °C": 39.0, "400 °C": 38.0}, "share_of_the_network's_resistance_in_r²SCAN": {"100 °C": "14%", "400 °C": "22%"}}, {"step": "one O shifts, by under 1.5 Å", "top": "a saddle", "sites": ["In2Zn2"], "O_moves_Å": 1.05, "film's_change": {"furthest_move": "O by 1.05 Å", "move_over_0.5_Å": "1 O", "bonds_broken": "2 In–O and 1 Zn–O", "bonds_made": "1 In–O"}, "moving_O's_metals": "Zn at 1.89 Å (4 O), In at 2.00 Å (4 O), Zn at 2.01 Å (4 O)", "atoms_within_3.5_Å_of_the_moving_O_xyz": "O 0.00 0.00 0.00; Zn 1.88 0.06 -0.22; In -0.72 1.30 -1.34; Zn -1.42 -0.67 1.26; O -1.55 1.20 1.79; O 2.12 -1.20 1.38; In 0.36 1.99 2.09; O 2.05 -1.33 -1.65; In 0.17 -1.95 -2.29; O -0.59 -0.03 -3.01; O -2.77 1.02 -1.39; O -1.05 -2.38 2.10; O 1.53 2.96 0.69; O -0.92 -3.20 -1.05", "imaginary_wavenumber_cm⁻¹": 91, "over_the_lowest_site_eV": {"r²SCAN": 1.17, "HSE06": 1.23, "DD-PBE0": 1.23, "HISS": 1.35, "HSE06, relaxed": 1.24}, "prefactor_from_r²SCAN's_lowest_site_THz": {"100 °C": 52.0, "200 °C": 50.0, "300 °C": 48.0, "400 °C": 47.0}, "share_of_the_network's_resistance_in_r²SCAN": {"100 °C": "0%", "400 °C": "0%"}, "sets_the_barrier_in": ["HISS"]}], "long-range_barrier_eV": {"r²SCAN": 1.3, "HSE06": 1.27, "DD-PBE0": 1.27, "HISS": 1.35, "HSE06, relaxed": 1.29}, "its_range_across_methods": {"eV": 0.08, "percent_of_their_mean": 6}, "that_barrier_plus_the_lowest_site's_formation_energy_eV": {"r²SCAN": 3.22, "HSE06": 3.41, "DD-PBE0": 4.09, "HISS": 4.54, "HSE06, relaxed": 3.46}, "plainly_relaxed_vacancies_over_the_lowest_site_in_r²SCAN_eV": {"least": 0.25, "median": 1.2}, "level_(+2/0)_between_the_lowest_forms,_from_the_conduction_edge_eV": {"r²SCAN": 0.52, "HSE06": 0.31, "DD-PBE0": -0.01, "HISS": 0.04, "HSE06, relaxed": 0.29}, "diffusivity": {"100 °C": {"log10_of_D_in_cm²/s": {"r²SCAN": -19.0, "HSE06": -18.7, "DD-PBE0": -18.7, "HISS": -18.8, "HSE06, relaxed": -18.9}, "range_in_decades": 0.3, "log10_of_D_at_the_edge": {"r²SCAN": -19.0, "HSE06": -18.7, "DD-PBE0": -19.2, "HISS": -18.8, "HSE06, relaxed": -18.9}}, "200 °C": {"log10_of_D_in_cm²/s": {"r²SCAN": -15.2, "HSE06": -15.0, "DD-PBE0": -15.0, "HISS": -15.2, "HSE06, relaxed": -15.2}, "range_in_decades": 0.2, "log10_of_D_at_the_edge": {"r²SCAN": -15.2, "HSE06": -15.0, "DD-PBE0": -15.5, "HISS": -15.2, "HSE06, relaxed": -15.2}}, "300 °C": {"log10_of_D_in_cm²/s": {"r²SCAN": -12.7, "HSE06": -12.6, "DD-PBE0": -12.6, "HSE06, relaxed": -12.7}, "range_in_decades": 0.2, "log10_of_D_at_the_edge": {"r²SCAN": -12.7, "HSE06": -12.6, "HSE06, relaxed": -12.7}}, "400 °C": {"log10_of_D_in_cm²/s": {"r²SCAN": -10.9, "HSE06": -10.9, "DD-PBE0": -10.9, "HISS": -11.2, "HSE06, relaxed": -11.0}, "range_in_decades": 0.2, "log10_of_D_at_the_edge": {"r²SCAN": -10.9, "HSE06": -10.9, "DD-PBE0": -11.3, "HISS": -11.2, "HSE06, relaxed": -11.0}}}, "Arrhenius_fit_of_D": {"activation_energy_eV": {"r²SCAN": 1.34, "HSE06": 1.29, "DD-PBE0": 1.29, "HISS": 1.27, "HSE06, relaxed": 1.32}, "log10_of_D0_in_cm²/s": {"r²SCAN": -0.9, "HSE06": -1.2, "DD-PBE0": -1.3, "HISS": -1.7, "HSE06, relaxed": -1.2}}, "notes": ["The defect was undone at 51 minima of charge +2, and gains of up to 0.10 eV were added back at 24 of all 458.", "At 1 of the converged sites and tops the run in relaxed HSE06 failed or moved away, so the HSE06 single point stands in, plus the others' mean change on relaxing.", "In r²SCAN the level rests on a shallow neutral vacancy, whose electrons the band would probably take in a larger cell."], "run_times": ["rough r²SCAN relaxations of a search, in our DFT code (162 atoms): 30 s on 8 vCPUs (AMD EPYC).", "rough r²SCAN searches for saddles, from guesses or nudged elastic bands, with their descents, in our DFT code, 209 runs (161 atoms): 33 to 156 s each on one H200.", "rough r²SCAN searches for saddles, from guesses or nudged elastic bands, with their descents, in our DFT code (161 atoms): 73 s on one H100.", "rough r²SCAN relaxations of a search, in our DFT code, 169 runs (162 atoms): 8 to 50 s each on one H200.", "r²SCAN relaxation and single point, in our DFT code, 6 runs (161 atoms): 13 to 18 s each on one H200.", "single points in HSE06, DD-PBE0, HISS, with the search for lower states, in our DFT code, 16 runs (161 atoms): 35 to 61 s each on one H200.", "HSE06 relaxation and single point, in our DFT code, 6 runs (161 atoms): 20 to 30 s each on one H200.", "the whole cell's rough r²SCAN force constants, by finite differences, in our DFT code, 16 runs (161 atoms): 109 to 167 s each on one H200.", "r²SCAN saddle search and single point, in our DFT code, 10 runs (161 atoms): 13 to 21 s each on one H200.", "HSE06 saddle search and single point, in our DFT code, 10 runs (161 atoms): 25 to 105 s each on one H200.", "the molecule O₂ in each method, in our DFT code (2 atoms): 66 s on one H200."]}